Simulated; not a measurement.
{"formula": "BeInPO4", "space_group": "Pna2_1", "property": "band gap", "method": {"name": "HSE06, without phonons or spin–orbit coupling, but for the values that name the coupling", "program": "dft", "known_error": "In our tests on 31 oxides and halides of Zn, Cd, Ga, In, Ge, Sn or Sb, HSE06's gap was nearly always narrower than the measured one, by 0.55 eV on average."}, "notes": ["HSE06's band edges were sought on its k-mesh, at points where the ground state's bands lie at or near their edges, and where its own levels pointed to a narrower gap. So a place that symmetry doesn't fix is usually taken from those bands, and is only rough.", "Coordinates of k are in the reciprocal axes of the conventional cell."], "structure": {"cell": {"a": 9.516, "b": 7.904, "c": 4.762}, "sites": [["Be", "4a", 0.1438, 0.1156, 0], ["In", "4a", 0.0565, 0.3644, 0.4792], ["P", "4a", 0.165, 0.9156, 0.5029], ["O", "4a", 0.0198, 0.8363, 0.5511], ["O", "4a", 0.1785, 0.0804, 0.6742], ["O", "4a", 0.1894, 0.9552, 0.1909], ["O", "4a", 0.2225, 0.2895, 0.1038]], "relaxed_in": "r²SCAN", "starting_structure": "a guess, made by putting other elements into another crystal's structure, and relaxing or resizing it with learned potentials"}, "values": {"band_gap_eV": 3.21, "gap_type": "indirect", "valence_top_at": "Γ", "conduction_bottom_at": "near k = (0.5, 0.49, 0.27)", "least_direct_gap_eV": 3.6, "least_direct_gap_at": "near k = (0.5, 0.5, 0.19)", "band_gap_with_spin_orbit_eV": 3.18}, "ground_state": {"method": "r²SCAN", "program": "dft", "energy_above_hull_meV_per_atom": 0, "band_gap_eV": 2.76, "magnetic_order": "none"}, "notes_on_the_results": {"notes": ["The gap with spin–orbit coupling is HSE06's, less the 0.03 eV that the coupling takes from the gap in r²SCAN on this structure."]}, "run_times": {"this_property": ["HSE06 single point with band energies (28 atoms, 45 k-points, bands at 8 k-points): 76 s on 16 vCPUs (Intel Xeon).", "r²SCAN+SOC single point with band energies (28 atoms, 45 k-points, with a search for the band edges over many further k-points): 69 s on 16 vCPUs (AMD EPYC).", "Together these used 39 vCPU-minutes.", "Of these, the runs added for a study of the band edges with spin–orbit coupling (methods run: r²SCAN+SOC) used 18 vCPU-minutes.", "A calculation may also rest on runs that weren't added for it."]}}